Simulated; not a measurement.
{"material": "I4/mcm KN₃(100) on P-3m1 PtS₂(0001)", "family": "junctions of semiconductors and insulators", "design": {"substrate": "PtS2", "film": "KN3", "fit": 1}, "method": "One abrupt interface between two stoichiometric slabs in vacuum, at 0 K, with the film strained to the substrate. Indices are on the axes of each space group's standard setting. Each crystal was relaxed beforehand in r²SCAN+rVV10 in VASP. The learned potential PET-MAD ranked its faces and endings, and with D3 chose the arrangement, and but for magnetic metals and some other magnets set the film's thinning and inner displacements and each slab's far face, which DFT holds as they are. r²SCAN+rVV10 in our DFT code (PAW, 480 eV, dipole correction) relaxed up to 6 Å on each side of the interface, and the same atoms of each slab alone, for up to three pairs of endings. The values are those of the pair with the highest work of separation less the cost of its two cuts, which is the potential's less what the bare slabs gain in DFT. Band edges are those of the unstrained bulk crystals in HSE06, plus any spin–orbit shift from r²SCAN in VASP, lined up by the atoms' potentials in each slab's middle, and followed to the interface along any field there.", "check_against_measurements": {"summary": "The valence offsets were compared with published measurements on 103 pairs, whatever face was measured, and the conduction offsets on 40, many of them derived from measured gaps. They were 0.91 and 0.93 eV off (root mean square). Half of the valence offsets were within 0.38 eV, but 19 missed by over 1 eV, and the worst by 3.9 eV. Sorted afterwards, those with a face that is said to be made neutral by a partly filled plane, or with a warning of a field, did no better than predicting no change, and those with a gap of over 6 eV were about 1.2 eV off. The work and the dipole are unchecked. About a fifth of the library was added after this comparison: most of its magnets, ordered alloys and semimetals, every crystal of over 24 atoms, and those with Pr, Nd or a noble gas.", "properties": {"valence offset": {"bar": "missed, with a mean error in a change of 0.92 eV, against a bar of 0.35 and 1.76 for predicting no change", "least_change_taken_as_resolved": "0.95 eV"}, "conduction offset": {"bar": "missed, with a mean error in a change of 0.70 eV, against a bar of 0.35 and 1.42 for predicting no change", "least_change_taken_as_resolved": "0.95 eV"}}}, "warnings": ["Nothing tests how far the two crystals would react in time, or whether this interface could be grown. Other faces, endings or oxygen contents can give very different values."], "caution": "Some of these results are doubtful; see the notes after them.", "substrate": {"formula": "PtS2", "space_group": "P-3m1", "lattice_lengths_A": [3.556, 3.556, 5.094], "face": "(0001)", "cells_in_the_ending": 1, "outer_planes_before_relaxing": "S, Pt at 1.2 Å, S at 2.5 Å", "on_the_relaxed_bare_face": "each element's outermost atom lies at a depth of 0.0 Å for S and 1.2 Å for Pt", "hse06_gap_eV": 1.2, "r2scan_rvv10_gap_without_spin_orbit_coupling_eV": 0.73, "spin_orbit_coupling_included": true, "bare_ionisation_energy_eV": 5.98, "bare_electron_affinity_eV": 4.78}, "film": {"formula": "KN3", "space_group": "I4/mcm", "lattice_lengths_A": [6.058, 6.058, 6.907], "face": "(100)", "cells_in_the_ending": 1, "outer_planes_before_relaxing": "N₂, K₂N₂ at 0.8 Å, N₂ at 1.7 Å", "on_the_relaxed_bare_face": "each element's outermost atom lies at a depth of 0.0 Å for N and 0.8 Å for K", "note": "The lattice lengths are the unstrained crystal's, and the bare levels the strained film's.", "hse06_gap_eV": 5.52, "r2scan_rvv10_gap_without_spin_orbit_coupling_eV": 4.62, "spin_orbit_coupling_included": false, "bare_ionisation_energy_eV": 6.18, "bare_electron_affinity_eV": 0.66}, "fit": "1 cell of KN₃(100) on 4 of PtS₂(0001), with [010] along [1-100], in 43.8 Å² and 108 atoms; the film is strained by +3.0% and +1.7% in the plane and +0.1% along its normal", "values": {"valence_offset_eV": -0.5, "conduction_offset_eV": 3.82, "work_of_separation_J_per_m2": 0.28, "shortest_distance_across_A": 3.13, "interface_dipole_eV": -0.3, "alignment": "straddling (type I), with the lower conduction edge in PtS₂ and the higher valence edge in PtS₂"}, "standard_errors": {}, "definitions": {"valence_offset_eV": "The film's valence edge less the substrate's.", "conduction_offset_eV": "The film's conduction edge less the substrate's.", "work_of_separation_J_per_m2": "The energy to part the interface into two relaxed slabs, with the film still strained.", "shortest_distance_across_A": "The shortest distance between an atom of the substrate and one of the film.", "interface_dipole_eV": "How far joining raises the film's levels against the substrate's, from where a common vacuum level puts them."}, "search": ["the learned potential PET-MAD, with D3's dispersion, relaxed 32 placings, and has a work of separation of 0.32 J/m² for this one", "PtS₂ ends, before relaxing and in one cell of its face, in S, Pt at 1.2 Å, S at 2.5 Å", "KN₃ ends, before relaxing and in one cell of its face, in N₂, K₂N₂ at 0.8 Å, N₂ at 1.7 Å"], "other_endings": [], "bonding": "shortest distance across 3.13 Å (N–S, the film's atom first); contacts within 1.17 times their covalent radii and 0.7 Å of both atoms' shortest: K–S 6.8 per nm² at 3.59–3.60 Å", "structure": {"cell_A": [[0.0, 6.159, 0.0], [-7.112, 0.0, 0.0], [0.0, 0.0, 56.0]], "symbols": "S Pt S S Pt S S Pt S S Pt S S Pt S S Pt S S Pt S S Pt S S Pt S S Pt S S Pt S S Pt S S Pt S S Pt S S Pt S S Pt S S Pt S S Pt S S Pt S S Pt S N N K K N N N N N N K K N N N N N N K K N N N N N N K K N N N N N N K K N N N N N N K K N N N N", "substrate_atoms": 60, "positions_from_the_learned_potential_A": [[-1.78, 1.02, 7.18], [-3.56, 6.15, 8.42], [-3.56, 2.05, 9.63], [-1.78, 1.03, 12.26], [-3.56, -0.0, 13.49], [-3.56, 2.05, 14.71], [-1.78, 1.03, 17.36], [-3.56, -0.0, 18.58], [-3.56, 2.05, 19.81], [-1.78, 1.03, 22.45], [-3.56, -0.0, 23.68], [-3.56, 2.05, 24.9], [-1.77, 1.02, 27.57], [-3.55, 0.0, 28.78], [-3.54, 2.05, 30.01], [-3.56, 4.1, 7.18], [-5.34, 3.07, 8.42], [-5.34, 5.13, 9.63], [-3.56, 4.11, 12.26], [-5.33, 3.08, 13.49], [-5.33, 5.13, 14.71], [-3.56, 4.11, 17.36], [-5.33, 3.08, 18.58], [-5.33, 5.13, 19.81], [-3.56, 4.11, 22.45], [-5.33, 3.08, 23.68], [-5.33, 5.13, 24.9], [-3.56, 4.1, 27.56], [-5.33, 3.07, 28.78], [-5.33, 5.11, 30.01], [-5.34, 1.02, 7.18], [-0.0, 6.15, 8.42], [-0.0, 2.05, 9.63], [-5.33, 1.03, 12.26], [0.0, 0.0, 13.49], [-0.0, 2.05, 14.71], [-5.33, 1.03, 17.36], [0.0, 0.0, 18.58], [-0.0, 2.05, 19.81], [-5.33, 1.03, 22.45], [0.0, 0.0, 23.68], [-0.0, 2.05, 24.9], [-5.33, 1.02, 27.57], [-7.11, 0.0, 28.78], [-0.01, 2.05, 30.01], [-0.0, 4.1, 7.18], [-1.78, 3.07, 8.42], [-1.78, 5.13, 9.63], [-0.0, 4.11, 12.26], [-1.78, 3.08, 13.49], [-1.78, 5.13, 14.71], [-0.0, 4.11, 17.36], [-1.78, 3.08, 18.58], [-1.78, 5.13, 19.81], [-0.0, 4.11, 22.45], [-1.78, 3.08, 23.68], [-1.78, 5.13, 24.9], [-7.1, 4.1, 27.56], [-1.77, 3.07, 28.78], [-1.77, 5.13, 30.0], [-1.75, 0.11, 48.82], [-5.32, 4.22, 48.82], [-3.53, 2.16, 48.06], [-7.09, 2.17, 48.05], [-1.76, 5.32, 48.14], [-5.31, 5.18, 48.15], [-1.78, 4.35, 47.45], [-5.3, 6.14, 47.46], [-5.3, 3.01, 45.92], [-1.77, 1.33, 45.92], [-7.08, 5.25, 45.25], [-3.53, 5.25, 45.18], [-5.3, 2.17, 45.1], [-1.76, 2.17, 45.1], [-5.29, 1.32, 44.28], [-1.75, 3.01, 44.28], [-1.5, 5.97, 43.02], [-5.54, 4.53, 43.03], [-3.52, 2.17, 42.18], [-7.08, 2.16, 42.07], [-1.75, 5.25, 42.12], [-5.31, 5.25, 42.12], [-1.99, 4.53, 41.22], [-5.07, 5.96, 41.22], [-5.06, 2.89, 39.99], [-1.99, 1.45, 40.0], [-7.08, 5.25, 39.15], [-3.52, 5.24, 39.03], [-5.3, 2.17, 39.09], [-1.75, 2.17, 39.09], [-5.55, 1.45, 38.19], [-1.51, 2.88, 38.18], [-1.75, 6.1, 36.97], [-5.31, 4.4, 36.96], [-3.53, 2.17, 36.01], [-7.08, 2.17, 35.95], [-1.76, 5.25, 36.16], [-5.3, 5.25, 36.14], [-1.77, 4.41, 35.34], [-5.29, 6.08, 35.32], [-5.3, 3.13, 33.79], [-1.78, 1.17, 33.83], [-7.1, 5.25, 33.03], [-3.54, 5.25, 33.03], [-5.31, 2.14, 33.14], [-1.77, 2.17, 33.19], [-5.33, 1.16, 32.51], [-1.76, 3.16, 32.58]], "relaxed_positions_A": [[-1.78, 1.02, 7.18], [-3.56, 6.15, 8.42], [-3.56, 2.05, 9.63], [-1.78, 1.03, 12.26], [-3.56, 0.0, 13.49], [-3.56, 2.05, 14.71], [-1.78, 1.03, 17.36], [-3.56, 0.0, 18.58], [-3.56, 2.05, 19.81], [-1.78, 1.03, 22.45], [-3.56, 0.0, 23.68], [-3.56, 2.05, 24.9], [-1.77, 1.03, 27.61], [-3.55, 0.0, 28.82], [-3.54, 2.06, 30.06], [-3.56, 4.1, 7.18], [-5.34, 3.07, 8.42], [-5.34, 5.13, 9.63], [-3.56, 4.11, 12.26], [-5.33, 3.08, 13.49], [-5.33, 5.13, 14.71], [-3.56, 4.11, 17.36], [-5.33, 3.08, 18.58], [-5.33, 5.13, 19.81], [-3.56, 4.11, 22.45], [-5.33, 3.08, 23.68], [-5.33, 5.13, 24.9], [-3.56, 4.1, 27.59], [-5.33, 3.07, 28.82], [-5.33, 5.11, 30.05], [-5.34, 1.02, 7.18], [-0.0, 6.15, 8.42], [-0.0, 2.05, 9.63], [-5.33, 1.03, 12.26], [0.0, 0.0, 13.49], [0.0, 2.05, 14.71], [-5.33, 1.03, 17.36], [0.0, 0.0, 18.58], [0.0, 2.05, 19.81], [-5.33, 1.03, 22.45], [0.0, 0.0, 23.68], [0.0, 2.05, 24.9], [-5.33, 1.02, 27.61], [-7.11, 0.0, 28.82], [-0.01, 2.06, 30.06], [-0.0, 4.1, 7.18], [-1.78, 3.07, 8.42], [-1.78, 5.13, 9.63], [0.0, 4.11, 12.26], [-1.78, 3.08, 13.49], [-1.78, 5.13, 14.71], [0.0, 4.11, 17.36], [-1.78, 3.08, 18.58], [-1.78, 5.13, 19.81], [0.0, 4.11, 22.45], [-1.78, 3.08, 23.68], [-1.78, 5.13, 24.9], [-7.1, 4.1, 27.59], [-1.77, 3.08, 28.81], [-1.77, 5.14, 30.05], [-1.75, 0.09, 48.83], [-5.32, 4.21, 48.83], [-3.54, 2.15, 48.07], [-7.1, 2.15, 48.06], [-1.77, 5.3, 48.15], [-5.31, 5.16, 48.16], [-1.79, 4.34, 47.46], [-5.3, 6.13, 47.47], [-5.31, 3.0, 45.93], [-1.78, 1.31, 45.93], [-7.09, 5.23, 45.26], [-3.54, 5.23, 45.2], [-5.3, 2.16, 45.11], [-1.77, 2.15, 45.11], [-5.3, 1.31, 44.29], [-1.76, 2.99, 44.29], [-1.51, 5.95, 43.04], [-5.55, 4.52, 43.04], [-3.53, 2.15, 42.19], [-7.09, 2.15, 42.08], [-1.75, 5.23, 42.13], [-5.31, 5.23, 42.13], [-2.0, 4.51, 41.23], [-5.07, 5.95, 41.23], [-5.07, 2.87, 40.0], [-2.0, 1.44, 40.01], [-7.09, 5.23, 39.16], [-3.53, 5.23, 39.04], [-5.31, 2.15, 39.1], [-1.76, 2.15, 39.1], [-5.56, 1.43, 38.2], [-1.52, 2.87, 38.19], [-1.75, 6.08, 36.96], [-5.31, 4.39, 36.94], [-3.54, 2.15, 36.09], [-7.09, 2.15, 35.98], [-1.77, 5.23, 36.15], [-5.3, 5.24, 36.13], [-1.78, 4.38, 35.34], [-5.3, 6.08, 35.31], [-5.3, 3.06, 33.76], [-1.79, 1.19, 33.82], [-7.1, 5.22, 33.18], [-3.54, 5.22, 33.16], [-5.31, 2.08, 33.09], [-1.77, 2.18, 33.17], [-5.33, 1.11, 32.44], [-1.75, 3.16, 32.54]], "largest_force_eV_per_A": 0.051}, "notes_on_the_results": {"warnings": ["In the slab of KN₃, the elements' potentials have shifted from the bulk's by amounts that differ by 0.33 eV, and their mean places its edges.", "In the joined cell, through much of the slab of KN₃, some distances between neighbours have changed by about 0.3 Å beyond any strain, so it may no longer have the structure that is named."]}, "run_times": ["structure search with the learned potential PET-MAD and D3 (108 atoms): 317 s on 16 vCPUs (AMD EPYC).", "r²SCAN+rVV10 potentials and edges of a bulk crystal in our DFT code, 2 runs (3 to 8 atoms): 4 s each on 16 vCPUs (AMD EPYC).", "HSE06 band edges of a bulk crystal in our DFT code, 2 runs (3 to 8 atoms): 6 to 11 s each on 16 vCPUs (AMD EPYC, Intel Xeon).", "r²SCAN+rVV10 relaxation of a slab in our DFT code, 3 runs (48 to 108 atoms): 49 to 369 s each on 16 vCPUs (AMD EPYC, Intel Xeon).", "r²SCAN+rVV10 single point of a slab in our DFT code, 3 runs (48 to 108 atoms): 35 to 111 s each on 16 vCPUs (AMD EPYC, Intel Xeon)."]}